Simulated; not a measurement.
{"formula": "Fr2EuCl4", "space_group": "I4/mmm", "property": "effective masses", "method": {"name": "r²SCAN+rVV10 without spin–orbit coupling or phonons, as the bare bands' conductivity masses, averaged over each edge's carriers at 300 K", "program": "The DFT code and BoltzTraP2 26.3.1"}, "notes": ["A carrier's mass is the harmonic mean over directions.", "The distance to the next band is the least at one k-point, among the states within 0.1 eV of the edge.", "A density-of-states mass is that of one band with both spins which would hold as many carriers.", "Spin–orbit coupling splits a degenerate valence top, and can make the holes' density-of-states mass lighter.", "The moments are held in their order, which a real crystal may have lost at 300 K. Another order, even of nearly the same energy, can halve or double a heavy mass.", "Values are capped at 50 mₑ. A heavier mass is only rough, and the interpolation's noise can make it far too light.", "r²SCAN+rVV10 puts europium's filled 4f states too high, so the holes here may be theirs where a real crystal's aren't.", "The remaining notes are on the crystal's structure and ground state.", "Nearly all the compounds of Fr from which the hull is built are copies of like elements' compounds, so a missing competing phase is likelier than usual.", "r²SCAN can make the volume of a compound of divalent Eu 5% too small.", "r²SCAN puts europium's filled 4f states too high, so the real gap may be much wider than r²SCAN's.", "With spin–orbit coupling a gap in r²SCAN+rVV10 is usually too narrow, so it needn't be nearer the real one than the gap without.", "r²SCAN+rVV10 can choose the wrong magnetic order, or give one to a crystal that really has none."], "caution": "Some of these results are doubtful; see the notes after them.", "structure": {"cell": {"a": 5.551, "c": 17.573}, "sites": [["Fr", "4e", 0, 0, 0.3578], ["Eu", "2a", 0, 0, 0], ["Cl", "4c", 0, 0.5, 0], ["Cl", "4e", 0, 0, 0.1612]], "relaxed_in": "r²SCAN+rVV10", "starting_structure": "a guess, made by putting other elements into another crystal's structure, with its cell estimated from like compounds, by learned potentials and a fit to DFT's volumes"}, "values": {"electron_mass_mₑ": 0.4, "electron_masses_by_direction_mₑ": {"in the ab plane": 0.39, "along c": 0.42}, "electron_density_of_states_mass_mₑ": 0.27, "effective_density_of_conduction_states_at_300_K_per_cm3": 3.5e+18, "conduction_bottom_at": "Γ", "distance_to_the_next_conduction_band_of_its_spin_eV": 0.31, "distance_to_the_conduction_bottom_of_the_other_spin_eV": 0.05, "hole_mass_mₑ": 21, "hole_masses_by_direction_mₑ": {"in the ab plane": 14, "along c": "over 50"}, "hole_density_of_states_mass_mₑ": 16, "effective_density_of_valence_states_at_300_K_per_cm3": 1.6e+21, "valence_top_at": "Γ", "distance_to_the_next_valence_band_of_its_spin_eV": 0.0, "distance_to_the_valence_top_of_the_other_spin_eV": "over 3"}, "ground_state": {"method": "r²SCAN+rVV10", "program": "dft", "energy_above_hull_meV_per_atom": 17, "magnetic_order": "ferromagnetic", "kind_of_order_is_decided_in_this_method": false}, "notes_on_the_results": {"notes": ["Spin–orbit coupling, which is left out, takes much of r²SCAN+rVV10's gap, so the real masses may be far from these, and even several times lighter.", "Holes, whose edge lies at Γ: 13.9 mₑ in the ab plane and 1800 along c, with a harmonic mean of 20.8. Their density-of-states mass, that of one band with both spins which would hold as many carriers as all their valleys do, is 16.2 mₑ. Two bands of one spin meet at the edge, to within 5 meV. The other spin's edge lies about 4.56 eV lower.", "The gap of these bands, 0.66 eV, is well under HSE06's, 2.61, so their edges may be other states than the real ones, or have other shapes.", "The remaining notes are on the crystal's structure and ground state.", "The magnetic order is undecided, since the lowest states are too close to rank with confidence."], "on_the_method": {"known_error": "We have no test on magnets or on bands as narrow as its holes', whose masses depend strongly on the functional, and whose real carriers often hop as small polarons."}}, "run_times": {"this_property": ["r²SCAN+rVV10 single point with band energies, 6 runs (7 atoms, 200 k-points, spin-polarised): from 21 s (bands at 64 k-points) to 31 s (bands at 30 k-points) on 16 vCPUs, summing to 2.6 min.", "BoltzTraP2, band interpolation and Boltzmann transport (7 atoms, 10 bands, 135 irreducible k-points): 8 s on 4 vCPUs (AMD EPYC).", "Together these used 43 vCPU-minutes."]}}